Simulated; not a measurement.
{"formula": "SrZnGa3", "space_group": "I4mm", "property": "Bader charges", "method": {"name": "r²SCAN, with Bader's analysis of the density", "program": "our DFT code", "known_error": "In our tests on over 100 crystals, our DFT code's and VASP's mean charges of an element differed by 0.01 e in the median, and by about 0.3 e at most, in perchlorates, where our DFT code's match a calculation with all the electrons."}, "notes": ["Sites are numbered by element in the order of the structure's list, and are given only where an element's atoms differ by 0.05 e or more.", "A Bader charge is not an oxidation state: in a salt it's usually smaller, and in an alloy it also counts how the atoms share the space.", "Our own script averages the atoms' charges, and gives any maximum of the density on a bond between two like atoms of a non-metal or metalloid to those atoms.", "Electrons between the atoms, as in an electride, count as an atom's unless the density has a maximum there."], "values": {"mean_charges_e": {"Sr": 1.36, "Zn": -0.34, "Ga": -0.34}, "charges_of_unlike_sites_e": {"Ga1": -0.52, "Ga2": -0.25}, "mean_basin_volumes_Å3": {"Sr": 19.1, "Zn": 19.1, "Ga": 21.3}}, "structure": {"cell": {"a": 4.304, "c": 11.014}, "sites": [["Sr", "2a", 0, 0, 0], ["Zn", "2a", 0, 0, 0.3853], ["Ga", "2a", 0, 0, 0.6142], ["Ga", "4b", 0, 0.5, 0.2534]], "relaxed_in": "r²SCAN", "starting_structure": "a guess, made by putting other elements into another crystal's structure, and relaxing or resizing it with learned potentials"}, "ground_state": {"method": "r²SCAN", "program": "our DFT code", "energy_above_hull_meV_per_atom": 4, "magnetic_order": "none"}, "run_times": {"this_property": ["Our DFT code, r²SCAN single point with Bader charges (5 atoms, 864 k-points): 17 s on 4 vCPUs (AMD EPYC)."]}}